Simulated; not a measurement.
{"reaction": "Al(CH3)3 + SiCl2 → Al(SiCl2CH3)(CH3)2", "what": "Insertion in the gas: SiCl2 inserts into the Al–CH3 bond.", "about": "One reaction of two uncharged molecules in the gas. The first is a precursor for atomic layer or chemical vapour deposition, a fragment of one or the product of its earlier exchanges, and the other a co-reactant, etchant, by-product or radical that it may meet. Such reactions run where doses overlap, and are only analogues of those on a surface. The reaction was listed by rule, so the same pair may react faster in another way, and its molecules may never have been made. Each is taken as a monomer, though some, such as BH3 and many of Al's, dimerise. Formulas show which atoms are joined, and no multiple bonds.", "method": {"program": "PySCF 2.15.1, in Gaussian basis sets with density fitting. Elements beyond Kr have scalar-relativistic core potentials, and lighter ones no relativity.", "search": "The learned potential OrbMol-v2 searched each molecule's shapes, conformers and spins. It sought the path from random guesses with the bonds half made, and by drawing the free molecules together, and followed each saddle down on both sides. Isomers of one complex are taken to interconvert freely.", "structures": "The lowest few forms of each molecule and the lowest path's saddles were relaxed in ωB97X-D3(BJ), in def2-TZVP with def2-SVP on C and H. So were that path's intermediates, and the reactants' complex and the deepest one where the potential binds them by over 34 kJ/mol, in one whole spin. That functional also gave the harmonic vibrations (by finite differences), the dipoles, the Mayer bond orders and the Hirshfeld charges, whose free atoms are spherical, spin-restricted Hartree–Fock ones.", "energies": "Single points on those structures in def2-TZVPD, with no counterpoise correction. ωB97M-V is the main method, and each molecule has the spin that is lowest in it. Open shells are unrestricted, and so is a singlet saddle, pair's complex or molecule with a partly filled d shell, where ωB97X-D3(BJ) finds that lower. Those states were tested for stability only in that functional, from which the others start. The d⁰ molecules of Cr, Ru and Os were tested too, unless a doubt says otherwise, but are taken as open shells only where all four functionals prefer that by 8 kJ/mol or more, since exact exchange favours it. Other singlet molecules are restricted and untested. r²SCAN has no exact exchange, and usually puts barriers too low. Spin–orbit coupling is left out, but for the levels of free O, OH and halogen atoms, which are from separate first-order PBE0 runs in our DFT code.", "CCSD(T)": "On restricted Hartree–Fock orbitals with a frozen core, in def2-TZVPP, plus MP2's change on going to def2-QZVPP. It isn't extrapolated to a complete basis. Transition metals' outer s and p shells, and the d shells of Ga to Br and In to I, are correlated in these valence bases with no counterpoise correction, which overbinds their saddles and complexes (by up to 26 kJ/mol, or 39%, in a few tests in MP2).", "thermal_terms": "Ideal gases at 1 bar, of rigid rotors with unscaled harmonic vibrations, each in one conformer. The entropy of modes under about 100 cm⁻¹ is damped by Grimme's formula. All the methods share these terms.", "rates": "Transition-state theory from the free reactants over each saddle, with Eckart's tunnelling. That is in series with their meeting, as hard spheres 5 Å across, and with the products' parting, by detailed balance with such a meeting (or for a single product, with its falling apart at kT/h). They're forward rates, in the limit of high pressure, with any complex in a steady state. An error of 10 kJ/mol changes one eightfold at 300 °C. The shared entropies' error can be tenfold too, and isn't in the spread."}, "known_errors": ["Against measurements on small molecules, ωB97M-V missed three of our five marks. Its reaction enthalpies are off by 7 kJ/mol on average (8%) in 27 cases with no transition metal, which passed, and by 20 (24%) in 14 with one, which missed. Its 16 rates of abstraction are off threefold on average, which passed. Its 12 other rates are off twentyfold, and their changes between like cases by 106%, which missed. The worst are its only two of transition metals: Ti(NMe2)4 with NH3 is ten million times too slow, for no known reason, and Fe(CO)4 with H2, which changes spin, 20,000 times too fast. Its 20 activation energies are off by 7 kJ/mol (42%), which missed. In that order CCSD(T), which lacks that Ti case, is off by 6%, 16%, elevenfold, eightfold and 21%. Four more cases have no calculated rate. Nearly all the rates are of silanes and germanes, and none is of Mo, W, Ru, Rh or Ir, nor of an exchange between centres, a silylation, an addition to an oxo or a transfer of O.", "In 47 random cases with a rate, most of them small, a separate search from other random starts gave one over ten times higher in 1 (2%), by 300,000 times, and over ten times lower in 2.", "DFT refines only the potential's lowest saddle for a stage, unless that fails. "], "molecules": {"Al(CH3)3": {"spin": "singlet", "reacting_bonds": ["Al–C 1.96 Å, order 1.05"], "dipole_D": 0.01, "symmetry_number": 6}, "SiCl2": {"spin": "singlet", "dipole_D": 0.89, "symmetry_number": 2}, "Al(SiCl2CH3)(CH3)2": {"spin": "singlet", "reacting_bonds": ["Al–Si 2.44 Å, order 0.81", "Si–C 1.86 Å, order 1.15"], "charges_e": ["Al +0.50", "Si +0.20"], "dipole_D": 2.99, "symmetry_number": 1}}, "the_parted_bond_in_the_product": "Al–C 3.79 Å, order 0.00", "reaction_enthalpy_at_298_K_kJ_mol": {"ωB97M-V": -142.1, "PW6B95-D3(BJ)": -153.3, "PBE0-D3(BJ)": -171.8, "r²SCAN-D4": -167.6, "CCSD(T)": -154.6, "range": "29.7 kJ/mol, 19% of their mean size", "signs": "agree"}, "of_which_zero_point_kJ_mol": 9.6, "reaction_entropy_at_298_K_J_mol_K": -151.1, "ωB97M-V_reaction_free_energy_at_1_bar_kJ_mol": {"100 °C": -85.0, "200 °C": -69.0, "300 °C": -53.0, "400 °C": -37.1}, "paths": [{"whole_spin": "singlet", "tries": 64, "path": "The lowest found. A lower one may exist.", "stages": [{"no_barrier": "On the potential the free reactants can fall together into the product with no barrier. ωB97X-D3(BJ) single points at 27 places on that approach, from +2 to -189 kJ/mol over those molecules in their lowest spins, show none over 4 kJ/mol, though one between two of them wouldn't show, and that functional and basis tend to bind more than ωB97M-V does."}]}], "rates": {"no_saddle": "The methods enter only by the reaction's free energy, so their agreement says nothing of the rate's error.", "°C": [100, 200, 300, 400], "log10_rate_constant_cm3_per_molecule_and_s": {"hard spheres": [-9.5, -9.4, -9.4, -9.3]}, "ωB97M-V_log10_chance_per_collision": [0.0, 0.0, 0.0, 0.0], "ωB97M-V_limited_at_300_°C_by": "the reactants' meeting, so this is only a ceiling, and the need to line up can make the real rate far lower"}, "doubts": ["A single product has to lose its energy in collisions, so at a reactor's low pressure the rate can be far lower, or the product may fall apart in another way."], "run_times": ["search over shapes, conformers and spins, with the learned potential OrbMol-v2, 3 runs (3 to 16 atoms): 10 to 50 s each on 4 vCPUs (AMD EPYC).", "ωB97X-D3(BJ) relaxations and vibrations, and single points in four functionals, in PySCF, 2 runs (3 to 13 atoms): 74 to 320 s each on 4 vCPUs (AMD EPYC).", "ωB97X-D3(BJ) relaxations and vibrations, and single points in four functionals, in PySCF (16 atoms): 747 s on 8 vCPUs (AMD EPYC).", "search for a reaction's path, with the learned potential OrbMol-v2 (16 atoms): 400 s on 16 vCPUs (AMD EPYC).", "ωB97X-D3(BJ) single points along a path, in PySCF (16 atoms): 237 s on 8 vCPUs (AMD EPYC).", "CCSD(T) in a triple-zeta basis, and MP2 in that and a quadruple-zeta one, in PySCF (13 atoms): 398 s on 8 vCPUs (AMD EPYC).", "CCSD(T) in a triple-zeta basis, and MP2 in that and a quadruple-zeta one, in PySCF (3 atoms): 32 s on 4 vCPUs (AMD EPYC).", "CCSD(T) in a triple-zeta basis, and MP2 in that and a quadruple-zeta one, in PySCF (16 atoms): 2,318 s on 16 vCPUs (AMD EPYC)."]}